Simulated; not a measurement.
{"property": "nucleation of a metal on a surface: a small cluster, flat against heaped", "metal": "Mn", "atoms": 5, "substrate": "TiN(111), with a full layer of NH in the places of the next N", "series": ["Mn clusters on TiN(111), with a full layer of NH in the places of the next N, by the number of atoms", "Clusters of 5 atoms on TiN(111), with a full layer of NH in the places of the next N, by the metal", "Clusters of 5 Mn atoms, by the substrate"], "slab": "The slab was cut from the bulk crystal, with 7 atomic layers, of which 4 are Ti. The lowest 3 are held at the bulk's places. A held layer of O covers its back. Its cell has 120 atoms. The full, ordered layer is an idealised ending.", "method": "Plane-wave PAW DFT, with a dipole correction, a 3×3 k-mesh and 0.15 eV of Gaussian smearing, from which the energies are extrapolated to none. r²SCAN+rVV10 (cutoff 570 eV) chose the structures. RPBE (510 eV) and PBEsol (510 eV) relaxed those again wherever they give a value, with no wider search. All are on r²SCAN+rVV10's lattice. In the DFT code each final energy had a search for lower electronic states with collinear spins, which doesn't try every magnetic order. There is no spin–orbit, zero-point or thermal term, and no vibrations were calculated. The free atom is in each method's lowest state, which needn't be the real atom's.", "search": "The learned potentials PET-MAD-S v1.6.0 and PET-OMat-S v1.0.0 (with D3) and a third one relaxed 570 random, grown and altered starts, some of them as deep as the lone adatom, and any that split or came within 4.3 Å of its periodic image was dropped. r²SCAN+rVV10 at 450 eV on a 2×2 k-mesh shifted off Γ began to relax 26 of their low structures, and went on with 10, of which 5 had the full settings. A potential also chose some of the relaxations' steps, but every structure here ends on DFT's own forces (at most 0.06 eV/Å, or 0.08 in the other relaxed methods).", "definitions": "A cluster is heaped if an atom sits on top of others, or stands over 1.2 Å above one and clearly further from the slab, so an upright one counts. Any other is called flat, and can be tilted, puckered or even three-dimensional. Either may be a saddle. One under which a bond of the slab has parted counts apart, as reacted. Reactions, alloying and defects weren't searched for. But for their difference, the energies are of the lower of flat and heaped, and a positive binding is a gain.", "known_errors": "This method missed our own marks against measurements. In r²SCAN+rVV10, dimers' binding on metals had a median error of 47% (0.09 eV; always guessing the measured median gives 34%), too strong in 6 of 14, with the right sign in 10 of 11 changes over 0.1 eV. Lone atoms' binding, nearly all on metals, had a median error of 26% (0.53 eV; always guessing the measured median gives 15%), too strong in 21 of 26, with the right sign in 48 of 62 changes over 0.1 eV. Whether the flat cluster of six is the lower gave the observed wetting in 50 of 59 pairs, and wrongly said 'wets' in 9 and 'does not wet' in 0, while guessing that metals alone are wetted gets 50. No nitride, silica or passivated face was among these. A search of twice the effort from another seed, on 25 random pairs of this sort, ended over 0.1 eV lower for 8 of 129 structures and as much higher for 1 (by at most 1.2 eV, or 11% of that one's binding against free atoms). It found 6 forms that the first hadn't, and missed 3. With a denser mesh (and a metal one layer thicker) or a wider sheet, the binding per atom of 12 clusters of four against free atoms moved by at most 0.09 eV (2%). Heaped less flat moved by at most 0.11 eV (10% of its mean size), but for one case whose new search missed the lowest heap, by 2.0 eV.", "doubts": ["Some of these results are doubtful; see the notes after them."], "energies_eV": {"heaped less flat, for the whole cluster (positive if flat is lower)": {"r²SCAN+rVV10": -0.07, "RPBE": -0.83}, "binding per atom, against lone adatoms": {"r²SCAN+rVV10": -0.03, "RPBE": 0.07}, "binding of the last atom, against a lone adatom": {"r²SCAN+rVV10": -0.3, "RPBE": -0.38}, "binding per atom, against free atoms": {"r²SCAN+rVV10": 2.25, "RPBE": 1.62}, "binding against two clusters, of 3 and 2 atoms": {"r²SCAN+rVV10": -0.57, "RPBE": -0.11}}, "agreement_on_the_sign": {"heaped less flat, for the whole cluster (positive if flat is lower)": "all 2 methods agree", "binding per atom, against lone adatoms": "too close to tell, as a value is within 0.04 eV of zero"}, "changes_of_form": ["In PBEsol the flat cluster fell apart.", "In PBEsol the heaped cluster reacted with the surface."], "reacted_over_the_lowest_intact_in_r²SCAN+rVV10_eV": -3.8, "structures_in_r²SCAN+rVV10": {"surface_cell_ang": [[10.35, 0.0], [-5.17, 8.96]], "flat": {"shape": "a line", "raised_atoms": 0, "distances_between_neighbours_ang": [2.9, 2.9, 2.99, 2.99], "each_atom's_nearest_in_the_slab_ang": ["N 2.11, N 2.12, N 2.18, H 2.20, H 2.30, H 2.31", "N 2.12, N 2.15, N 2.17, H 2.25, H 2.37", "N 2.12, N 2.16, N 2.16, H 2.22, H 2.36, H 2.36", "N 2.12, N 2.15, N 2.17, H 2.25, H 2.37", "N 2.11, N 2.12, N 2.18, H 2.20, H 2.30, H 2.32"], "heights_over_the_clean_slab's_highest_atom_but_H_ang": [1.38, 1.43, 1.43, 1.43, 1.38], "largest_move_of_a_slab_atom_but_H_ang": 0.19, "bader_charge_e": 3.74, "atoms'_Hirshfeld_moments_muB": [4.8, -4.6, 4.7, -4.6, 4.8], "moment_of_the_cell_muB": 5.7, "work_function_eV": 4.42, "binding_within_the_cluster_lifted_off_and_frozen_eV": 2.4, "binding_of_that_frozen_cluster_to_the_slab_eV": 8.79, "distance_to_its_periodic_image_ang": 5.2, "atoms_from_its_middle_ang": ["Mn 5.10 2.95 -0.03", "Mn 2.59 1.50 0.02", "Mn 0.01 -0.02 0.02", "Mn -2.59 -1.49 0.02", "Mn -5.11 -2.94 -0.03"], "nearest_slab_atoms_ang": ["N -4.34 -1.40 -1.26", "N 3.38 3.06 -1.26", "N 6.02 1.52 -1.30", "N -4.33 -4.45 -1.30", "N 0.84 -1.46 -1.30", "N 3.41 0.04 -1.29", "N -1.74 -2.93 -1.29", "N -1.76 0.06 -1.22", "N 0.83 1.56 -1.22", "N -6.88 -2.95 -1.28", "N 5.99 4.49 -1.28", "H 6.25 1.11 -0.38", "H -4.08 -4.86 -0.38", "H 1.09 -1.91 -0.41", "H -1.34 -3.32 -0.42", "H 3.55 -0.49 -0.42", "H 3.01 3.75 -0.59", "H -4.75 -0.73 -0.59", "H 6.26 4.92 -0.39", "H -7.39 -2.95 -0.39", "H -2.09 0.84 -0.63", "H 0.32 2.23 -0.63", "Ti 4.30 1.49 -2.49", "Ti -3.44 -2.98 -2.49", "Ti -6.07 -4.47 -2.46", "Ti 1.71 0.01 -2.49", "Ti 6.90 3.02 -2.46", "Ti -0.87 -1.48 -2.49", "Ti -6.09 -1.47 -2.53", "Ti 4.31 4.54 -2.53", "Ti 1.70 3.03 -2.57", "Ti -3.47 0.04 -2.57", "Ti -0.90 1.55 -2.55"]}, "heaped": {"shape": "three-dimensional", "raised_atoms": 1, "distances_between_neighbours_ang": [2.83, 2.85, 2.85, 2.87, 2.96, 3.03], "each_atom's_nearest_in_the_slab_ang": ["N 2.09, N 2.14, N 2.14, H 2.38", "H 2.46", "N 2.09, N 2.09, N 2.15, H 2.28, H 2.36", "N 2.08, N 2.10, N 2.11, H 2.38", "N 2.07, N 2.11, H 2.20, N 2.22, H 2.37"], "heights_over_the_clean_slab's_highest_atom_but_H_ang": [1.41, 3.0, 1.36, 1.35, 1.39], "largest_move_of_a_slab_atom_but_H_ang": 0.21, "bader_charge_e": 3.21, "atoms'_Hirshfeld_moments_muB": [4.4, -5.3, -4.8, -4.4, 4.5], "moment_of_the_cell_muB": -5.8, "work_function_eV": 3.38, "binding_within_the_cluster_lifted_off_and_frozen_eV": 4.27, "binding_of_that_frozen_cluster_to_the_slab_eV": 6.98, "distance_to_its_periodic_image_ang": 5.3, "atoms_from_its_middle_ang": ["Mn -0.57 -1.88 -0.29", "Mn -0.07 0.64 1.29", "Mn -3.08 -0.50 -0.34", "Mn 1.93 -0.55 -0.35", "Mn 1.80 2.29 -0.31"], "nearest_slab_atoms_ang": ["N 0.22 2.45 -1.65", "N 2.81 -1.99 -1.57", "N -2.33 0.97 -1.62", "N 0.23 -0.48 -1.61", "N -2.32 -2.07 -1.50", "N 2.87 0.92 -1.51", "N 0.21 -3.45 -1.53", "N -4.86 -0.54 -1.54", "H -0.33 2.61 -0.80", "N 2.79 3.86 -1.51", "H -2.16 1.54 -0.79", "H -2.84 -2.77 -0.95", "H 3.73 1.09 -0.97", "H 3.05 -2.60 -0.78", "H -0.22 0.31 -1.14", "H -5.45 -0.72 -0.72", "H 0.63 -3.97 -0.76", "H 3.25 4.26 -0.69", "Ti 1.12 0.99 -2.88", "Ti -1.50 -0.53 -2.86", "Ti 1.12 -2.06 -2.80", "Ti -4.10 0.99 -2.75", "Ti 3.71 -0.57 -2.82", "Ti 1.11 3.99 -2.75", "Ti -4.10 -2.03 -2.81", "Ti -1.45 -3.54 -2.80", "Ti 3.72 2.49 -2.80"]}, "reacted": {"shape": "planar", "distances_between_neighbours_ang": [2.77, 2.77, 2.78, 2.82, 2.83, 2.91, 2.95], "each_atom's_nearest_in_the_slab_ang": ["H 1.82, N 2.04, N 2.08, N 2.09", "N 2.03, N 2.11, N 2.12, H 2.33, H 2.33", "H 1.88, N 2.05, N 2.12, N 2.13", "H 1.85, N 2.05, N 2.06, N 2.06", "H 1.78, N 2.04, N 2.07, N 2.11"], "heights_over_the_clean_slab's_highest_atom_but_H_ang": [1.29, 1.27, 1.34, 1.25, 1.26], "slab_bonds_parted": {"H–N": 2}, "largest_move_of_a_slab_atom_but_H_ang": 0.24, "bader_charge_e": 5.17, "atoms'_Hirshfeld_moments_muB": [-4.0, 4.6, 4.2, -3.9, 4.2], "moment_of_the_cell_muB": 5.7, "work_function_eV": 3.35, "distance_to_its_periodic_image_ang": 5.4, "atoms_from_its_middle_ang": ["Mn -1.99 -0.51 0.01", "Mn -2.00 2.26 -0.01", "Mn 0.57 -1.98 0.06", "Mn 0.45 0.84 -0.03", "Mn 2.98 -0.61 -0.02"], "nearest_slab_atoms_ang": ["H 2.07 -1.61 1.13", "H -0.49 -0.35 1.03", "N -1.21 0.88 -1.27", "N 1.33 -0.58 -1.23", "N 1.33 2.33 -1.13", "N 3.94 0.85 -1.13", "N -3.74 -0.62 -1.10", "N -1.23 -2.15 -1.04", "N 3.94 -2.08 -1.17", "N -1.23 3.84 -1.17", "N -3.77 2.38 -1.17", "N 1.34 -3.56 -1.14", "H 4.19 -2.56 -0.30", "H -0.84 4.25 -0.32", "H -4.31 2.40 -0.30", "H 4.13 1.44 -0.32", "H 1.69 -4.04 -0.31", "H -4.38 -0.56 -0.30", "H 1.65 2.90 -0.34", "H -1.71 -2.90 -0.55", "Ti 2.24 0.89 -2.37", "Ti 2.23 -2.12 -2.38", "Ti -0.35 2.38 -2.39", "Ti -2.95 0.88 -2.38", "Ti -0.34 -0.59 -2.44", "Ti 4.84 -0.61 -2.35", "Ti -2.95 3.89 -2.36", "Ti -3.00 -2.12 -2.37", "Ti -0.34 -3.64 -2.37"]}}, "lone_adatom": {"binding_against_the_free_atom_eV": {"r²SCAN+rVV10": 2.28, "RPBE": 1.54, "PBEsol": 2.91}, "in_r²SCAN+rVV10": {"each_atom's_nearest_in_the_slab_ang": ["N 2.10, N 2.10, N 2.10, H 2.35, H 2.35, H 2.35"], "heights_over_the_clean_slab's_highest_atom_but_H_ang": [1.31], "largest_move_of_a_slab_atom_but_H_ang": 0.09, "bader_charge_e": 0.77, "atoms'_Hirshfeld_moments_muB": [5.1], "moment_of_the_cell_muB": 5.5, "work_function_eV": 3.13}}, "free_atom's_unpaired_electrons": {"r²SCAN+rVV10": 5.0, "RPBE": 5.0, "PBEsol": 5.0}, "clean_slab_in_r²SCAN+rVV10": {"work_function_eV": 2.51}, "other_runs": "Those of the lone adatom, the clean slab and the other references are in this pair's record of two atoms, and each smaller cluster's in its own.", "notes_on_the_results": {"doubts": ["The lone adatom is only metastable. A separate search found one that stretches or opens a bond of the surface, and is more strongly bound by 0.51 eV in r²SCAN+rVV10 (18% of its binding) and 0.57 eV in RPBE (27% of its binding).", "With 5 Mn a learned potential gave a lower structure that came too near its periodic image, such as an endless chain, so a larger cell may hold a lower and longer shape.", "With 2, 3, 4 and 5 Mn a reacted structure lies lower in r²SCAN+rVV10, so the intact ones that the energies use are only metastable."]}, "run_times": ["relaxations with a learned potential, and not DFT, 5 runs (125 atoms): 1 to 23 s each on one shared H100.", "search for a cluster's structures on the learned potential PET-MAD-S v1.6.0 (125 atoms): 935 s on 8 vCPUs (Intel Xeon).", "search for a cluster's structures on the learned potential PET-OMat-S v1.0.0 (125 atoms): 1,197 s on 8 vCPUs (AMD EPYC).", "r²SCAN+rVV10 points of a first look at a cluster, in the DFT code, 5 runs (125 atoms): 170 to 410 s each on 16 vCPUs (AMD EPYC, AMD EPYC 9755, Intel Xeon).", "r²SCAN+rVV10 points of a first look at a cluster (first steps chosen on PET-MAD-S v1.6.0, corrected to them), in the DFT code, 6 runs (125 atoms): 338 to 1,007 s each on 16 vCPUs (AMD EPYC 9755, Intel Xeon, Intel Xeon 6975P-C).", "r²SCAN+rVV10 points of a first look at a cluster (first steps chosen on PET-OMat-S v1.0.0, corrected to them), in the DFT code, 10 runs (125 atoms): 158 to 417 s each on 16 vCPUs (AMD EPYC, Intel Xeon).", "r²SCAN+rVV10 points that relax a cluster (first steps chosen on PET-OMat-S v1.0.0, corrected to them), in the DFT code, 5 runs (125 atoms): 196 to 1,091 s each on 16 vCPUs (AMD EPYC, AMD EPYC 9755, Intel Xeon).", "r²SCAN+rVV10 points that relax a cluster, in the DFT code, 2 runs (125 atoms): 136 to 221 s each on 16 vCPUs (AMD EPYC, Intel Xeon).", "r²SCAN+rVV10 points that relax a cluster, with the search for lower states (first steps chosen on PET-OMat-S v1.0.0, corrected to them), in the DFT code, 3 runs (125 atoms): 865 to 2,513 s each on 32 vCPUs (AMD EPYC, Intel Xeon).", "r²SCAN+rVV10 points that relax a cluster, with the search for lower states, in the DFT code (125 atoms): 835 s on 32 vCPUs (Intel Xeon).", "search for a cluster's structures at the lone adatom's depth, on the learned potential PET-MAD-S v1.6.0, 2 runs (125 atoms): 148 to 167 s each on 16 vCPUs (Intel Xeon).", "search for a cluster's structures at the lone adatom's depth, on the learned potential PET-OMat-S v1.0.0, 2 runs (125 atoms): 160 to 166 s each on 16 vCPUs (AMD EPYC, Intel Xeon).", "r²SCAN+rVV10 points of a first look at a cluster (first steps chosen on PET-MAD-S v1.6.0, corrected to them), in the DFT code, 2 runs (125 atoms): 33 to 35 s each on one H100.", "r²SCAN+rVV10 points of a first look at a cluster (first steps chosen on PET-OMat-S v1.0.0, corrected to them), in the DFT code, 3 runs (125 atoms): 24 to 35 s each on one H100.", "r²SCAN+rVV10 points that relax a cluster (first steps chosen on PET-OMat-S v1.0.0, corrected to them), in the DFT code (125 atoms): 23 s on one H100.", "r²SCAN+rVV10 points that relax a cluster (first steps chosen on PET-MAD-S v1.6.0, corrected to them), in the DFT code (125 atoms): 64 s on one H100.", "r²SCAN+rVV10 points that relax a cluster, with the search for lower states (first steps chosen on PET-MAD-S v1.6.0, corrected to them), in the DFT code (125 atoms): 283 s on one H100.", "RPBE points that relax a cluster, with the search for lower states (first steps chosen on PET-OMat-S v1.0.0, corrected to them), in the DFT code (125 atoms): 534 s on 32 vCPUs (Intel Xeon).", "PBEsol points that relax a cluster, with the search for lower states (first steps chosen on PET-OMat-S v1.0.0, corrected to them), in the DFT code (125 atoms): 1,559 s on 32 vCPUs (Intel Xeon).", "r²SCAN+rVV10 single points of a cluster lifted off its slab, with the search for lower states, in the DFT code, 2 runs (5 atoms): 424 to 4,049 s each on 8 vCPUs (AMD EPYC 9755, Intel Xeon).", "RPBE points that relax a cluster, with the search for lower states, in the DFT code (125 atoms): 1,407 s on 32 vCPUs (AMD EPYC).", "PBEsol points that relax a cluster, with the search for lower states, in the DFT code, 2 runs (125 atoms): 1,747 to 2,012 s each on 32 vCPUs (Intel Xeon)."]}